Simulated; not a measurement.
{"step": "SiH2Br* → SiH2* + Br*", "face": "tetragonal MoSi₂(112)", "method": "r²SCAN+rVV10 single points in two plane-wave PAW programs, our DFT code and VASP 6.6.1 (at 600 eV, mostly on its GW or hard potentials, with real-space projectors and from a rough start in RPBE), on a saddle and the minima on its two sides, as rev-vdW-DF2 made them from a learned potential's path. They share the slab of 84 atoms, the k-mesh and the smearing. Both values are without spin, so that they can be compared. rev-vdW-DF2 found no moment at the saddle, though r²SCAN may have a lower, magnetic state. The minima needn't be the lowest states of the reactants and products, and a star marks what is adsorbed. This tests the programs, and says nothing of the functional's own error.", "bonded": {"before": "Si to 1 Si", "top": "Si to 2 Si; Br to 1 Si", "after": "Si to 2 Si; Br to 1 Si"}, "top_above_the_minimum_before_it_eV": {"our DFT code": 0.512, "VASP": 0.524, "difference": "0.012 eV, 2.3% of their mean size"}, "top_above_the_minimum_after_it_eV": {"our DFT code": 0.864, "VASP": 0.878, "difference": "0.014 eV, 1.6% of their mean size"}, "run_times": ["r²SCAN+rVV10 single point on a slab in our DFT code, with a search for lower electronic states, 3 runs (88 atoms): 128 to 165 s each on 16 vCPUs (AMD EPYC)."]}